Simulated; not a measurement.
{"material": "Pm-3m YPd₃(111) on R3m MoS₂(0001)", "family": "metals on semiconductors and insulators", "design": {"substrate": "MoS2 R3m", "film": "YPd3", "fit": 1}, "method": "One abrupt interface between two stoichiometric slabs in vacuum, at 0 K, with the film strained to the substrate. Indices are on the axes of each space group's standard setting. Each crystal was relaxed beforehand in r²SCAN+rVV10 in VASP. The learned potential PET-MAD ranked its faces and endings, and with D3 chose the arrangement, and but for magnetic metals and some other magnets set the film's thinning and inner displacements and each slab's far face, which DFT holds as they are. r²SCAN+rVV10 in our DFT code (PAW, 480 eV, dipole correction) relaxed up to 6 Å on each side of the interface, and the same atoms of each slab alone, for up to three pairs of endings. The values are those of the pair with the highest work of separation less the cost of its two cuts, which is the potential's less what the bare slabs gain in DFT. Band edges are those of the unstrained bulk crystals in HSE06, plus any spin–orbit shift from r²SCAN in VASP, lined up by the atoms' potentials in each slab's middle, and followed to the interface along any field there.", "check_against_measurements": {"summary": "The barriers were compared with published measurements on 249 pairs, whatever face was measured and with a pair's two barriers related by its measured gap, and were 0.45 eV off for electrons and 0.53 for holes (root mean square), with the largest misses on wide gaps. Their differences between two substrates under one metal beat predicting none, though for electrons only narrowly without the gaps of over 5 eV, but those between two metals on one substrate didn't: they were 0.44 eV off against 0.38, though 70% of those measured at 0.2 eV or more had the right sign. The works were compared with those of 62 pairs, mostly from liquid drops on ceramics or glass and then raised by 28% (the median by which the solid metals' calculated surface energies exceed their liquids' measured surface tensions), and were 0.76 J/m² too high on average, most of all on nitrides, SiC and diamond, and their differences were worse than predicting none (1.04 against 0.54 J/m²). The dipole is unchecked. Where two metals' barriers were calculated to differ by 0.65 eV or more, the measured difference was typically a third of that, so a ranking of metals is the calculation's, and may not hold in real contacts. The 25 electron barriers that were calculated at 0.6 eV or less, with 1.5 eV or more for holes, were 0.5 eV too low on average. About a fifth of the library was added after this comparison: most of its magnets, ordered alloys and semimetals, every crystal of over 24 atoms, and those with Pr, Nd or a noble gas. Eleven electron barriers with those metals, seven of them Cr's, were then 0.77 eV off, or 0.43 without Cr on BN, which was 2.2 eV too low. Three more were stopped unfinished.", "properties": {"electron barrier": {"bar": "missed, with an error in a change of substrate of 0.63 eV, against a bar of 0.40 and 1.31 for predicting no change", "least_change_taken_as_resolved": "0.65 eV"}, "hole barrier": {"bar": "missed, with an error in a change of substrate of 0.80 eV, against a bar of 0.40 and 1.71 for predicting no change", "least_change_taken_as_resolved": "0.8 eV"}}, "failed": {"a barrier's change between two metals on one substrate": "an error of 0.44 eV, against a bar of 0.40 and 0.38 for predicting no change", "work of separation": "an error in a change of 1.04 J/m², against a bar of 0.45 and 0.54 for predicting no change"}}, "known_limit": "Against measurements of liquid metals on crystals with a gap, this method's works of separation did worse than predicting no change. They are those of ideal, clean faces, and can be many times the measured ones, above all on diamond, SiC and nitrides. Our DFT code often warns that a k-mesh, which is shifted off Γ, lacks the crystal's symmetry. For 107 bulk crystals with that warning, the HSE06 gaps were within 0.1 eV of VASP's. Its effect on the slabs is untested.", "warnings": ["Nothing tests how far the two crystals would react in time, or whether this interface could be grown. Other faces, endings or oxygen contents can give very different values."], "substrate": {"formula": "MoS2", "space_group": "R3m", "lattice_lengths_A": [3.178, 3.178, 18.608], "face": "(0001)", "cells_in_the_ending": 1, "outer_planes_before_relaxing": "S, Mo at 1.6 Å", "on_the_relaxed_bare_face": "each element's outermost atom lies at a depth of 0.0 Å for S and 1.6 Å for Mo", "hse06_gap_eV": 1.41, "r2scan_rvv10_gap_without_spin_orbit_coupling_eV": 1.02, "spin_orbit_coupling_included": true, "bare_ionisation_energy_eV": 5.74, "bare_electron_affinity_eV": 4.33}, "film": {"formula": "YPd3", "space_group": "Pm-3m", "lattice_lengths_A": [4.083, 4.083, 4.083], "face": "(111)", "cells_in_the_ending": 1, "outer_planes_before_relaxing": "YPd₃, YPd₃ at 2.4 Å", "on_the_relaxed_bare_face": "each element's outermost atom lies at a depth of 0.0 Å for Y and 0.3 Å for Pd", "note": "The lattice lengths are the unstrained crystal's, and the bare levels the strained film's.", "bare_work_function_eV": 4.0}, "fit": "1 cell of YPd₃(111) on 3 of MoS₂(0001), with [1-10] along [10-10], in 26.2 Å² and 56 atoms; the film is strained by −4.7% and −4.7% in the plane and +3.7% along its normal", "values": {"electron_barrier_eV": 0.47, "hole_barrier_eV": 0.94, "work_of_separation_J_per_m2": 1.32, "shortest_distance_across_A": 2.51, "interface_dipole_eV": -0.79}, "standard_errors": {}, "definitions": {"electron_barrier_eV": "The substrate's conduction edge less the Fermi level.", "hole_barrier_eV": "The Fermi level less the substrate's valence edge.", "work_of_separation_J_per_m2": "The energy to part the interface into two relaxed slabs, with the film still strained.", "shortest_distance_across_A": "The shortest distance between an atom of the substrate and one of the film.", "interface_dipole_eV": "How far joining raises the film's levels against the substrate's, from where a common vacuum level puts them."}, "search": ["the learned potential PET-MAD, with D3's dispersion, relaxed 32 placings, and has a work of separation of 1.58 J/m² for this one", "MoS₂ ends, before relaxing and in one cell of its face, in S, Mo at 1.6 Å", "YPd₃ ends, before relaxing and in one cell of its face, in YPd₃, YPd₃ at 2.4 Å"], "other_endings": [], "bonding": "shortest distance across 2.51 Å (Pd–S, the film's atom first); contacts within 1.17 times their covalent radii and 0.7 Å of both atoms' shortest: Pd–S 11.4 per nm² at 2.51–2.53 Å, Y–S 11.4 per nm² at 2.94–2.96 Å", "structure": {"cell_A": [[0.0, 5.504, 0.0], [-4.766, -2.752, 0.0], [0.0, 0.0, 48.0]], "symbols": "S Mo S S Mo S S Mo S S Mo S S Mo S S Mo S S Mo S S Mo S S Mo S S Mo S S Mo S S Mo S Y Pd Pd Pd Y Pd Pd Pd Y Pd Pd Pd Y Pd Pd Pd Y Pd Pd Pd", "substrate_atoms": 36, "positions_from_the_learned_potential_A": [[-1.59, 0.93, 7.04], [-1.59, 2.76, 8.6], [-1.59, 0.93, 10.15], [-3.18, 0.0, 13.19], [-3.18, 1.83, 14.74], [-3.18, 0.0, 16.3], [-3.18, 1.83, 19.39], [-1.59, 0.92, 20.95], [-3.18, 1.83, 22.5], [-1.59, 0.92, 25.49], [-1.58, 2.74, 27.07], [-1.58, 0.85, 28.63], [-3.18, -1.83, 7.04], [-3.18, 0.01, 8.6], [-3.18, -1.82, 10.15], [-0.0, 0.0, 13.19], [-0.0, 1.83, 14.74], [-4.77, -2.75, 16.3], [-4.77, -0.92, 19.39], [-3.18, -1.83, 20.95], [-4.77, -0.92, 22.5], [-3.16, 3.65, 25.5], [-3.17, -0.01, 27.05], [-3.22, -1.82, 28.63], [-0.0, 3.68, 7.04], [-0.0, 0.01, 8.6], [-0.0, 3.68, 10.15], [-1.59, 2.75, 13.19], [-1.59, 4.59, 14.74], [-1.59, 2.75, 16.3], [-1.59, 4.59, 19.39], [-0.0, 3.67, 20.95], [-1.59, 4.59, 22.5], [-0.0, 3.65, 25.5], [-4.76, 2.74, 27.05], [-4.72, 0.93, 28.63], [-4.77, 2.75, 40.96], [-2.38, 4.12, 40.61], [-2.38, 1.37, 40.61], [-0.0, 2.74, 40.61], [-1.59, 2.74, 38.22], [-3.98, 1.38, 38.29], [-3.98, -1.4, 38.29], [-1.58, -0.01, 38.29], [-3.18, -0.01, 35.84], [-0.8, 1.37, 35.84], [-0.8, 4.12, 35.84], [-3.18, 2.74, 35.84], [-0.0, 5.49, 33.47], [-2.37, 4.11, 33.41], [-2.38, 1.38, 33.4], [-0.02, 2.73, 33.4], [-1.59, 2.74, 30.78], [-3.98, 1.34, 31.06], [-3.95, -1.38, 31.06], [-1.61, 0.01, 31.07]], "relaxed_positions_A": [[-1.59, 0.93, 7.04], [-1.59, 2.76, 8.6], [-1.59, 0.93, 10.15], [-3.18, 0.0, 13.19], [-3.18, 1.83, 14.74], [-3.18, 0.0, 16.3], [-3.18, 1.83, 19.39], [-1.59, 0.92, 20.95], [-3.18, 1.83, 22.5], [-1.59, 0.93, 25.53], [-1.59, 2.75, 27.12], [-1.59, 0.84, 28.67], [-3.18, -1.83, 7.04], [-3.18, 0.01, 8.6], [-3.18, -1.82, 10.15], [0.0, 0.0, 13.19], [0.0, 1.83, 14.74], [-4.77, -2.75, 16.3], [-4.77, -0.92, 19.39], [-3.18, -1.83, 20.95], [-4.77, -0.92, 22.5], [-3.17, 3.65, 25.53], [-3.18, -0.01, 27.06], [-3.24, -1.81, 28.67], [-0.0, 3.68, 7.04], [-0.0, 0.01, 8.6], [-0.0, 3.68, 10.15], [-1.59, 2.75, 13.19], [-1.59, 4.59, 14.74], [-1.59, 2.75, 16.3], [-1.59, 4.59, 19.39], [0.0, 3.67, 20.95], [-1.59, 4.59, 22.5], [-0.02, 3.65, 25.53], [-4.77, 2.74, 27.07], [-4.71, 0.95, 28.67], [-4.76, 2.74, 40.99], [-2.38, 4.12, 40.64], [-2.38, 1.37, 40.64], [-0.0, 2.74, 40.64], [-1.59, 2.74, 38.25], [-3.98, 1.38, 38.33], [-3.98, -1.4, 38.33], [-1.58, -0.01, 38.33], [-3.18, -0.01, 35.88], [-0.79, 1.36, 35.88], [-0.79, 4.11, 35.88], [-3.18, 2.74, 35.88], [0.0, 5.49, 33.49], [-2.37, 4.12, 33.42], [-2.39, 1.37, 33.42], [-0.01, 2.73, 33.42], [-1.59, 2.73, 30.92], [-3.99, 1.33, 31.05], [-3.93, -1.4, 31.05], [-1.6, 0.02, 31.05]], "largest_force_eV_per_A": 0.03}, "run_times": ["structure search with the learned potential PET-MAD and D3 (56 atoms): 99 s on 16 vCPUs (AMD EPYC).", "r²SCAN+rVV10 potentials and edges of a bulk crystal in our DFT code (3 atoms): 9 s on 16 vCPUs (AMD EPYC).", "HSE06 band edges of a bulk crystal in our DFT code (3 atoms): 17 s on 16 vCPUs (AMD EPYC).", "r²SCAN+rVV10 relaxation of a slab in our DFT code, 3 runs (20 to 56 atoms): 19 to 160 s each on 16 vCPUs (AMD EPYC, Intel Xeon).", "r²SCAN+rVV10 single point of a slab in our DFT code, 3 runs (20 to 56 atoms): 41 to 172 s each on 16 vCPUs (Intel Xeon)."]}